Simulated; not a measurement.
{"material": "R-3 CrBr₃(0001) on P4₂/mnm MgSb₂O₆(001)", "family": "junctions of semiconductors and insulators", "design": {"substrate": "MgSb2O6", "film": "CrBr3", "fit": 1}, "method": "One abrupt interface between two stoichiometric slabs in vacuum, at 0 K, with the film strained to the substrate. Indices are on the axes of each space group's standard setting. Each crystal was relaxed beforehand in r²SCAN+rVV10 in VASP. The learned potential PET-MAD ranked its faces and endings, and with D3 chose the arrangement, and but for magnetic metals and some other magnets set the film's thinning and inner displacements and each slab's far face, which DFT holds as they are. r²SCAN+rVV10 in our DFT code (PAW, 480 eV, dipole correction) relaxed up to 6 Å on each side of the interface, and the same atoms of each slab alone, for up to three pairs of endings. The values are those of the pair with the highest work of separation less the cost of its two cuts, which is the potential's less what the bare slabs gain in DFT. Band edges are those of the unstrained bulk crystals in HSE06, plus any spin–orbit shift from r²SCAN in VASP, lined up by the atoms' potentials in each slab's middle, and followed to the interface along any field there.", "check_against_measurements": {"summary": "The valence offsets were compared with published measurements on 103 pairs, whatever face was measured, and the conduction offsets on 40, many of them derived from measured gaps. They were 0.91 and 0.93 eV off (root mean square). Half of the valence offsets were within 0.38 eV, but 19 missed by over 1 eV, and the worst by 3.9 eV. Sorted afterwards, those with a face that is said to be made neutral by a partly filled plane, or with a warning of a field, did no better than predicting no change, and those with a gap of over 6 eV were about 1.2 eV off. The work and the dipole are unchecked. About a fifth of the library was added after this comparison: most of its magnets, ordered alloys and semimetals, every crystal of over 24 atoms, and those with Pr, Nd or a noble gas.", "properties": {"valence offset": {"bar": "missed, with a mean error in a change of 0.92 eV, against a bar of 0.35 and 1.76 for predicting no change", "least_change_taken_as_resolved": "0.95 eV"}, "conduction offset": {"bar": "missed, with a mean error in a change of 0.70 eV, against a bar of 0.35 and 1.42 for predicting no change", "least_change_taken_as_resolved": "0.95 eV"}}}, "known_limit": "Our DFT code often warns that a k-mesh, which is shifted off Γ, lacks the crystal's symmetry. For 107 bulk crystals with that warning, the HSE06 gaps were within 0.1 eV of VASP's. Its effect on the slabs is untested.", "warnings": ["HSE06 can miss a magnet's gap by over 1 eV. It makes those of iron(III)'s and chromium(III)'s oxides too wide, and those of manganese(II)'s compounds too narrow.", "Nothing tests how far the two crystals would react in time, or whether this interface could be grown. Other faces, endings or oxygen contents can give very different values."], "substrate": {"formula": "MgSb2O6", "space_group": "P4_2/mnm", "lattice_lengths_A": [4.65, 4.65, 9.254], "face": "(001)", "cells_in_the_ending": 1, "outer_planes_before_relaxing": "SbO₂, MgO₂ at 1.6 Å", "on_the_relaxed_bare_face": "each element's outermost atom lies at a depth of 0.0 Å for O, 0.4 Å for Sb and 1.6 Å for Mg", "hse06_gap_eV": 3.27, "r2scan_rvv10_gap_without_spin_orbit_coupling_eV": 2.16, "spin_orbit_coupling_included": true, "bare_ionisation_energy_eV": 8.27, "bare_electron_affinity_eV": 4.99}, "film": {"formula": "CrBr3", "space_group": "R-3", "lattice_lengths_A": [6.324, 6.324, 18.365], "face": "(0001)", "cells_in_the_ending": 1, "outer_planes_before_relaxing": "Br₃, Cr₂ at 1.4 Å, Br₃ at 2.9 Å", "on_the_relaxed_bare_face": "each element's outermost atom lies at a depth of 0.0 Å for Br and 1.4 Å for Cr", "note": "The lattice lengths are the unstrained crystal's, and the bare levels the strained film's.", "hse06_gap_eV": 3.0, "r2scan_rvv10_gap_without_spin_orbit_coupling_eV": 2.02, "spin_orbit_coupling_included": true, "bare_ionisation_energy_eV": 7.49, "bare_electron_affinity_eV": 4.49}, "fit": "3 cells of CrBr₃(0001) on 5 of MgSb₂O₆(001), with [1-210] along [110], in 108.1 Å² and 252 atoms; the film is strained by +4.0% and +0.1% in the plane and −2.2% along its normal", "values": {"valence_offset_eV": 0.29, "conduction_offset_eV": 0.02, "work_of_separation_J_per_m2": 0.31, "shortest_distance_across_A": 3.23, "interface_dipole_eV": -0.48, "alignment": "between types I and II, as the two conduction edges are nearly level"}, "standard_errors": {}, "definitions": {"valence_offset_eV": "The film's valence edge less the substrate's.", "conduction_offset_eV": "The film's conduction edge less the substrate's.", "work_of_separation_J_per_m2": "The energy to part the interface into two relaxed slabs, with the film still strained.", "shortest_distance_across_A": "The shortest distance between an atom of the substrate and one of the film.", "interface_dipole_eV": "How far joining raises the film's levels against the substrate's, from where a common vacuum level puts them."}, "search": ["the learned potential PET-MAD, with D3's dispersion, relaxed 32 placings, and has a work of separation of 0.28 J/m² for this one", "MgSb₂O₆ ends, before relaxing and in one cell of its face, in SbO₂, MgO₂ at 1.6 Å", "CrBr₃ ends, before relaxing and in one cell of its face, in Br₃, Cr₂ at 1.4 Å, Br₃ at 2.9 Å", "the potential has no spin, and was given Al in place of Cr", "in the search, magnetic CrBr₃ kept its bulk's structure throughout"], "other_endings": [], "bonding": "shortest distance across 3.23 Å (Br–O, the film's atom first); contacts within 1.17 times their covalent radii and 0.7 Å of both atoms' shortest: none", "magnetism": ["bulk CrBr₃ is ferromagnetic, with 3.0 µB on Cr and 3.0 µB for each formula unit, which came lowest from 8 collinear starts in VASP's r²SCAN before it was relaxed, though another nearly ties with it; longer and non-collinear orders weren't tried, and the real crystal's may differ", "in our DFT code's spheres, which differ from VASP's, its magnetic atoms nearest the interface have 2.8 to 2.9 µB on Cr, against 2.9 µB on Cr at the bare face; inside the slab they have 2.9 µB on Cr", "CrBr₃'s spin–orbit shifts are for one arbitrary direction of its spins", "with spins started as in the bulk, the joined cell has 54.0 µB, and its parts 54.0"], "moments_of_the_structures_atoms_bohr_magnetons": [0.0, 0.0, -0.0, 0.0, 0.0, 0.0, -0.0, 0.0, 0.0, 0.0, 0.0, -0.0, 0.0, 0.0, 0.0, -0.0, 0.0, 0.0, 0.0, 0.0, -0.0, 0.0, 0.0, 0.0, 0.0, 0.0, 0.0, 0.0, 0.0, 0.0, 0.0, 0.0, -0.0, 0.0, -0.0, -0.0, 0.0, 0.0, -0.0, -0.0, 0.0, 0.0, -0.0, 0.0, 0.0, 0.0, 0.0, -0.0, 0.0, 0.0, 0.0, -0.0, 0.0, 0.0, 0.0, 0.0, -0.0, 0.0, 0.0, 0.0, 0.0, 0.0, 0.0, 0.0, 0.0, 0.0, 0.0, 0.0, -0.0, 0.0, -0.0, -0.0, 0.0, 0.0, -0.0, 0.0, 0.0, 0.0, -0.0, 0.0, 0.0, 0.0, 0.0, -0.0, 0.0, 0.0, 0.0, -0.0, 0.0, 0.0, 0.0, 0.0, -0.0, 0.0, 0.0, 0.0, 0.0, 0.0, 0.0, 0.0, 0.0, 0.0, 0.0, -0.0, 0.0, 0.0, 0.0, 0.0, 0.0, 0.0, -0.0, -0.0, 0.0, 0.0, -0.0, 0.0, 0.0, 0.0, 0.0, -0.0, 0.0, 0.0, 0.0, -0.0, 0.0, 0.0, 0.0, 0.0, -0.0, 0.0, 0.0, 0.0, 0.0, 0.0, 0.0, 0.0, 0.0, 0.0, 0.0, -0.0, 0.0, 0.0, -0.0, -0.0, 0.0, 0.0, -0.0, 0.0, 0.0, 0.0, -0.0, 0.0, 0.0, 0.0, 0.0, -0.0, 0.0, 0.0, 0.0, -0.0, 0.0, 0.0, 0.0, 0.0, -0.0, 0.0, 0.0, 0.0, 0.0, 0.0, 0.0, 0.0, 0.0, 0.0, 0.0, -0.0, 0.0, 0.0, -0.0, -0.0, -0.04, -0.04, -0.04, 2.86, 2.86, -0.04, -0.04, -0.04, -0.04, -0.04, -0.04, 2.86, 2.86, -0.04, -0.04, -0.04, -0.04, -0.04, -0.04, 2.85, 2.86, -0.04, -0.04, -0.05, -0.04, -0.04, -0.04, 2.86, 2.86, -0.04, -0.04, -0.04, -0.04, -0.04, -0.04, 2.86, 2.86, -0.04, -0.04, -0.04, -0.04, -0.04, -0.04, 2.87, 2.87, -0.05, -0.05, -0.04, -0.04, -0.04, -0.04, 2.86, 2.86, -0.04, -0.04, -0.04, -0.04, -0.04, -0.04, 2.86, 2.86, -0.04, -0.04, -0.04, -0.04, -0.04, -0.04, 2.86, 2.85, -0.04, -0.04, -0.04], "structure": {"cell_A": [[4.65, 4.65, 0.0], [-13.951, 9.301, 0.0], [0.0, 0.0, 50.4]], "symbols": "O O Sb Mg O O Sb O O O O Sb Mg O O Sb O O O O Sb Mg O O Sb O O O O Sb Mg O O Sb O O O O Sb Mg O O Sb O O O O Sb Mg O O Sb O O O O Sb Mg O O Sb O O O O Sb Mg O O Sb O O O O Sb Mg O O Sb O O O O Sb Mg O O Sb O O O O Sb Mg O O Sb O O O O Sb Mg O O Sb O O O O Sb Mg O O Sb O O O O Sb Mg O O Sb O O O O Sb Mg O O Sb O O O O Sb Mg O O Sb O O O O Sb Mg O O Sb O O O O Sb Mg O O Sb O O O O Sb Mg O O Sb O O O O Sb Mg O O Sb O O Br Br Br Cr Cr Br Br Br Br Br Br Cr Cr Br Br Br Br Br Br Cr Cr Br Br Br Br Br Br Cr Cr Br Br Br Br Br Br Cr Cr Br Br Br Br Br Br Cr Cr Br Br Br Br Br Br Cr Cr Br Br Br Br Br Br Cr Cr Br Br Br Br Br Br Cr Cr Br Br Br", "substrate_atoms": 180, "positions_from_the_learned_potential_A": [[-10.58, 8.02, 7.62], [-8.02, 10.58, 7.63], [-9.3, 9.3, 8.06], [-6.98, 11.62, 9.24], [-5.56, 10.21, 9.54], [-8.39, 13.04, 9.54], [-9.3, 9.3, 11.07], [-7.9, 10.7, 11.03], [-10.71, 7.9, 11.03], [-5.57, 10.22, 12.54], [-8.38, 13.03, 12.54], [-6.97, 11.63, 12.53], [-9.3, 9.3, 14.1], [-10.74, 7.86, 14.1], [-7.86, 10.74, 14.1], [-6.98, 11.63, 15.65], [-8.38, 13.03, 15.69], [-5.57, 10.22, 15.69], [-10.7, 7.9, 17.14], [-7.9, 10.7, 17.14], [-9.3, 9.3, 17.18], [-6.98, 11.63, 18.73], [-5.54, 10.19, 18.73], [-8.41, 13.06, 18.73], [-9.3, 9.3, 20.3], [-7.9, 10.71, 20.29], [-10.7, 7.9, 20.29], [-5.58, 10.21, 21.8], [-8.38, 13.03, 21.8], [-6.97, 11.63, 21.76], [-9.29, 9.32, 23.58], [-10.69, 7.9, 23.28], [-7.87, 10.73, 23.32], [-6.93, 11.66, 24.77], [-8.21, 12.94, 25.19], [-5.66, 10.36, 25.2], [-1.28, 8.02, 7.62], [-3.37, 5.93, 7.63], [-4.65, 4.65, 8.06], [-2.33, 6.97, 9.24], [-0.91, 5.56, 9.54], [-3.74, 8.38, 9.54], [-4.65, 4.65, 11.07], [-3.25, 6.05, 11.03], [-1.41, 7.9, 11.03], [-0.92, 5.57, 12.54], [-3.73, 8.38, 12.54], [-2.32, 6.97, 12.53], [-4.65, 4.65, 14.1], [-1.44, 7.86, 14.1], [-3.21, 6.09, 14.1], [-2.33, 6.98, 15.65], [-3.73, 8.38, 15.69], [-0.92, 5.57, 15.69], [-1.4, 7.9, 17.14], [-3.25, 6.05, 17.14], [-4.65, 4.65, 17.18], [-2.33, 6.98, 18.73], [-0.89, 5.54, 18.73], [-3.76, 8.41, 18.73], [-4.65, 4.65, 20.3], [-3.25, 6.05, 20.29], [-1.4, 7.9, 20.3], [-0.92, 5.57, 21.8], [-3.74, 8.37, 21.8], [-2.33, 6.98, 21.76], [-4.64, 4.67, 23.58], [-1.4, 7.91, 23.28], [-3.23, 6.08, 23.32], [-2.29, 7.02, 24.77], [-3.59, 8.29, 25.2], [-1.01, 5.74, 25.19], [-5.93, 8.02, 7.62], [-8.02, 5.93, 7.63], [-4.65, 9.3, 8.06], [-6.98, 6.97, 9.24], [-5.56, 5.56, 9.54], [-8.39, 8.38, 9.54], [-4.65, 9.3, 11.07], [-7.9, 6.05, 11.03], [-6.06, 7.9, 11.03], [-5.57, 5.57, 12.54], [-8.38, 8.38, 12.54], [-6.97, 6.97, 12.53], [-4.65, 9.3, 14.1], [-6.09, 7.86, 14.1], [-7.86, 6.09, 14.1], [-6.98, 6.98, 15.65], [-8.38, 8.38, 15.69], [-5.57, 5.57, 15.69], [-6.05, 7.9, 17.14], [-7.9, 6.05, 17.14], [-4.65, 9.3, 17.18], [-6.98, 6.98, 18.73], [-5.54, 5.54, 18.73], [-8.41, 8.41, 18.73], [-4.65, 9.3, 20.3], [-7.9, 6.05, 20.29], [-6.05, 7.9, 20.29], [-5.56, 5.58, 21.8], [-8.37, 8.39, 21.8], [-6.97, 6.98, 21.76], [-4.66, 9.29, 23.58], [-6.08, 7.87, 23.32], [-7.91, 6.05, 23.27], [-7.02, 6.94, 24.77], [-8.29, 8.23, 25.2], [-5.73, 5.66, 25.2], [-10.58, 12.67, 7.62], [-12.67, 10.58, 7.63], [-9.3, 13.95, 8.06], [-11.63, 11.62, 9.24], [-10.22, 10.21, 9.54], [0.91, 3.73, 9.54], [-9.3, 13.95, 11.07], [-12.55, 10.7, 11.03], [3.24, 3.25, 11.03], [-10.22, 10.22, 12.54], [0.92, 3.73, 12.54], [-11.63, 11.63, 12.53], [0.0, 0.0, 14.1], [3.21, 3.21, 14.1], [1.44, 1.44, 14.1], [2.33, 2.33, 15.65], [0.92, 3.73, 15.69], [-10.22, 10.22, 15.69], [3.25, 3.25, 17.14], [1.4, 1.4, 17.14], [0.0, 0.0, 17.18], [2.33, 2.33, 18.73], [-10.19, 10.19, 18.73], [0.89, 3.76, 18.73], [-9.3, 13.95, 20.3], [-12.55, 10.7, 20.29], [3.24, 3.25, 20.29], [-10.21, 10.23, 21.8], [0.92, 3.73, 21.8], [2.33, 2.33, 21.75], [-9.3, 13.94, 23.58], [3.23, 3.23, 23.3], [-12.54, 10.7, 23.28], [2.3, 2.32, 24.77], [1.01, 3.59, 25.19], [-10.35, 10.35, 25.21], [-1.28, 3.37, 7.62], [1.28, 5.93, 7.63], [0.0, 4.65, 8.06], [-2.33, 2.32, 9.24], [-0.91, 0.91, 9.54], [-3.74, 3.73, 9.54], [0.0, 4.65, 11.07], [1.4, 6.05, 11.03], [-1.41, 3.25, 11.03], [-0.92, 0.92, 12.54], [-3.73, 3.73, 12.54], [-2.32, 2.32, 12.53], [0.0, 4.65, 14.1], [-1.44, 3.21, 14.1], [1.44, 6.09, 14.1], [-2.33, 2.33, 15.65], [-3.73, 3.73, 15.69], [-0.92, 0.92, 15.69], [-1.4, 3.25, 17.14], [1.4, 6.05, 17.14], [0.0, 4.65, 17.18], [-2.33, 2.33, 18.73], [-0.89, 0.89, 18.73], [-3.76, 3.76, 18.73], [-0.0, 4.65, 20.29], [1.4, 6.06, 20.29], [-1.4, 3.25, 20.29], [-0.92, 0.92, 21.79], [-3.72, 3.74, 21.8], [-2.33, 2.33, 21.75], [-0.01, 4.65, 23.58], [-1.42, 3.23, 23.3], [1.4, 6.06, 23.28], [-2.34, 2.3, 24.77], [-3.6, 3.6, 25.21], [-1.06, 1.01, 25.19], [-12.66, 8.91, 42.78], [2.13, 3.16, 42.78], [-9.19, 10.08, 42.78], [-7.61, 11.52, 41.38], [-11.23, 10.48, 41.37], [-10.82, 8.44, 39.97], [-7.01, 9.54, 39.97], [-9.64, 11.92, 39.97], [2.32, 3.23, 36.79], [-9.24, 9.88, 36.79], [-12.81, 9.05, 36.79], [-11.23, 10.48, 35.39], [-8.64, 7.9, 35.39], [-9.79, 12.06, 33.99], [-10.63, 8.51, 33.99], [0.69, 1.59, 33.99], [-9.04, 9.94, 30.81], [-12.86, 8.85, 30.81], [-5.58, 11.11, 30.81], [3.76, 4.8, 29.41], [-7.61, 11.52, 29.4], [-7.21, 9.47, 28.0], [-9.59, 12.12, 28.0], [-10.68, 8.31, 28.0], [-6.46, 7.36, 42.78], [-5.62, 10.91, 42.78], [-2.99, 8.53, 42.78], [-6.06, 5.32, 41.38], [-5.03, 8.93, 41.37], [-4.62, 6.89, 39.97], [-0.81, 7.99, 39.97], [-8.09, 5.72, 39.97], [-5.43, 10.98, 36.79], [-3.04, 8.33, 36.79], [-6.61, 7.5, 36.79], [-5.03, 8.93, 35.39], [-2.44, 6.35, 35.39], [-8.24, 5.86, 33.99], [-4.43, 6.96, 33.99], [-7.06, 9.34, 33.99], [-2.84, 8.39, 30.81], [-6.66, 7.3, 30.81], [-4.03, 4.91, 30.81], [-8.64, 7.9, 29.41], [-6.06, 5.32, 29.4], [-1.01, 7.92, 28.0], [-8.04, 5.92, 28.0], [-4.48, 6.76, 28.0], [-0.26, 5.81, 42.78], [-4.07, 4.71, 42.78], [-1.44, 2.33, 42.78], [0.14, 3.77, 41.38], [-3.48, 2.73, 41.37], [1.58, 5.34, 39.97], [0.74, 1.79, 39.97], [-1.89, 4.17, 39.97], [-3.88, 4.78, 36.79], [-1.49, 2.13, 36.79], [-0.41, 5.95, 36.79], [-3.48, 2.73, 35.39], [3.76, 4.8, 35.39], [-2.04, 4.31, 33.99], [1.77, 5.41, 33.99], [-0.86, 7.79, 33.99], [-1.29, 2.19, 30.81], [-0.46, 5.75, 30.81], [2.17, 3.36, 30.81], [-2.44, 6.35, 29.41], [0.14, 3.77, 29.4], [0.54, 1.72, 28.0], [-1.84, 4.37, 28.0], [1.72, 5.21, 28.0]], "relaxed_positions_A": [[-10.58, 8.02, 7.62], [-8.02, 10.58, 7.63], [-9.3, 9.3, 8.06], [-6.98, 11.62, 9.24], [-5.56, 10.21, 9.54], [-8.39, 13.04, 9.54], [-9.3, 9.3, 11.07], [-7.9, 10.7, 11.03], [-10.71, 7.9, 11.03], [-5.57, 10.22, 12.54], [-8.38, 13.03, 12.54], [-6.97, 11.63, 12.53], [-9.3, 9.3, 14.1], [-10.74, 7.86, 14.1], [-7.86, 10.74, 14.1], [-6.98, 11.63, 15.65], [-8.38, 13.03, 15.69], [-5.57, 10.22, 15.69], [-10.7, 7.9, 17.14], [-7.9, 10.7, 17.14], [-9.3, 9.3, 17.18], [-6.98, 11.63, 18.73], [-5.54, 10.19, 18.73], [-8.41, 13.06, 18.73], [-9.3, 9.3, 20.3], [-7.9, 10.7, 20.29], [-10.7, 7.9, 20.3], [-5.58, 10.22, 21.79], [-8.38, 13.02, 21.79], [-6.98, 11.63, 21.75], [-9.28, 9.31, 23.57], [-10.69, 7.9, 23.28], [-7.87, 10.73, 23.32], [-6.94, 11.66, 24.77], [-8.22, 12.93, 25.19], [-5.68, 10.36, 25.2], [-1.28, 8.02, 7.62], [-3.37, 5.93, 7.63], [-4.65, 4.65, 8.06], [-2.33, 6.97, 9.24], [-0.91, 5.56, 9.54], [-3.74, 8.38, 9.54], [-4.65, 4.65, 11.07], [-3.25, 6.05, 11.03], [-1.41, 7.9, 11.03], [-0.92, 5.57, 12.54], [-3.73, 8.38, 12.54], [-2.32, 6.97, 12.53], [-4.65, 4.65, 14.1], [-1.44, 7.86, 14.1], [-3.21, 6.09, 14.1], [-2.33, 6.98, 15.65], [-3.73, 8.38, 15.69], [-0.92, 5.57, 15.69], [-1.4, 7.9, 17.14], [-3.25, 6.05, 17.14], [-4.65, 4.65, 17.18], [-2.33, 6.98, 18.73], [-0.89, 5.54, 18.73], [-3.76, 8.41, 18.73], [-4.65, 4.65, 20.3], [-3.25, 6.05, 20.3], [-1.4, 7.9, 20.3], [-0.93, 5.57, 21.79], [-3.74, 8.37, 21.79], [-2.32, 6.98, 21.75], [-4.64, 4.67, 23.57], [-1.4, 7.91, 23.28], [-3.22, 6.08, 23.32], [-2.29, 7.02, 24.78], [-3.59, 8.28, 25.2], [-1.02, 5.74, 25.19], [-5.93, 8.02, 7.62], [-8.02, 5.93, 7.63], [-4.65, 9.3, 8.06], [-6.98, 6.97, 9.24], [-5.56, 5.56, 9.54], [-8.39, 8.38, 9.54], [-4.65, 9.3, 11.07], [-7.9, 6.05, 11.03], [-6.06, 7.9, 11.03], [-5.57, 5.57, 12.54], [-8.38, 8.38, 12.54], [-6.97, 6.97, 12.53], [-4.65, 9.3, 14.1], [-6.09, 7.86, 14.1], [-7.86, 6.09, 14.1], [-6.98, 6.98, 15.65], [-8.38, 8.38, 15.69], [-5.57, 5.57, 15.69], [-6.05, 7.9, 17.14], [-7.9, 6.05, 17.14], [-4.65, 9.3, 17.18], [-6.98, 6.98, 18.73], [-5.54, 5.54, 18.73], [-8.41, 8.41, 18.73], [-4.65, 9.3, 20.29], [-7.9, 6.05, 20.3], [-6.05, 7.9, 20.29], [-5.56, 5.58, 21.79], [-8.37, 8.39, 21.79], [-6.97, 6.98, 21.76], [-4.67, 9.29, 23.57], [-6.08, 7.87, 23.32], [-7.9, 6.05, 23.28], [-7.02, 6.94, 24.78], [-8.28, 8.23, 25.19], [-5.72, 5.67, 25.19], [-10.58, 12.67, 7.62], [-12.67, 10.58, 7.63], [-9.3, 13.95, 8.06], [-11.63, 11.62, 9.24], [-10.22, 10.21, 9.54], [0.91, 3.73, 9.54], [-9.3, 13.95, 11.07], [-12.55, 10.7, 11.03], [3.24, 3.25, 11.03], [-10.22, 10.22, 12.54], [0.92, 3.73, 12.54], [-11.63, 11.63, 12.53], [0.0, 0.0, 14.1], [3.21, 3.21, 14.1], [1.44, 1.44, 14.1], [2.33, 2.33, 15.65], [0.92, 3.73, 15.69], [-10.22, 10.22, 15.69], [3.25, 3.25, 17.14], [1.4, 1.4, 17.14], [0.0, 0.0, 17.18], [2.33, 2.33, 18.73], [-10.19, 10.19, 18.73], [0.89, 3.76, 18.73], [-9.3, 13.95, 20.29], [-12.55, 10.7, 20.29], [3.25, 3.25, 20.29], [-10.22, 10.23, 21.79], [0.92, 3.73, 21.79], [2.32, 2.33, 21.75], [-9.3, 13.94, 23.57], [3.23, 3.23, 23.3], [-12.54, 10.71, 23.29], [2.31, 2.32, 24.77], [1.02, 3.58, 25.19], [-10.36, 10.36, 25.22], [-1.28, 3.37, 7.62], [1.28, 5.93, 7.63], [0.0, 4.65, 8.06], [-2.33, 2.32, 9.24], [-0.91, 0.91, 9.54], [-3.74, 3.73, 9.54], [0.0, 4.65, 11.07], [1.4, 6.05, 11.03], [-1.41, 3.25, 11.03], [-0.92, 0.92, 12.54], [-3.73, 3.73, 12.54], [-2.32, 2.32, 12.53], [0.0, 4.65, 14.1], [-1.44, 3.21, 14.1], [1.44, 6.09, 14.1], [-2.33, 2.33, 15.65], [-3.73, 3.73, 15.69], [-0.92, 0.92, 15.69], [-1.4, 3.25, 17.14], [1.4, 6.05, 17.14], [0.0, 4.65, 17.18], [-2.33, 2.33, 18.73], [-0.89, 0.89, 18.73], [-3.76, 3.76, 18.73], [-0.0, 4.65, 20.29], [1.4, 6.05, 20.29], [-1.4, 3.25, 20.29], [-0.92, 0.92, 21.79], [-3.72, 3.74, 21.79], [-2.32, 2.33, 21.75], [-0.01, 4.65, 23.57], [-1.42, 3.23, 23.3], [1.41, 6.06, 23.29], [-2.33, 2.31, 24.77], [-3.59, 3.59, 25.22], [-1.07, 1.02, 25.19], [-12.63, 8.93, 42.81], [2.15, 3.18, 42.81], [-9.16, 10.1, 42.81], [-7.58, 11.54, 41.41], [-11.2, 10.51, 41.4], [-10.8, 8.46, 40.01], [-6.98, 9.56, 40.01], [-9.61, 11.94, 40.01], [2.35, 3.25, 36.83], [-9.21, 9.9, 36.83], [-12.78, 9.07, 36.83], [-11.2, 10.51, 35.43], [-8.61, 7.92, 35.42], [-9.76, 12.08, 34.02], [-10.6, 8.53, 34.02], [0.72, 1.61, 34.02], [-9.02, 9.95, 30.8], [-12.87, 8.82, 30.83], [-5.55, 11.13, 30.78], [3.75, 4.82, 29.42], [-7.61, 11.51, 29.4], [-7.25, 9.48, 27.98], [-9.6, 12.15, 28.01], [-10.73, 8.28, 27.95], [-6.43, 7.38, 42.81], [-5.6, 10.93, 42.81], [-2.96, 8.55, 42.81], [-6.03, 5.34, 41.41], [-5.0, 8.96, 41.4], [-4.6, 6.91, 40.01], [-0.78, 8.01, 40.01], [-8.06, 5.74, 40.01], [-5.4, 11.0, 36.83], [-3.01, 8.35, 36.83], [-6.58, 7.52, 36.83], [-5.0, 8.96, 35.43], [-2.41, 6.37, 35.42], [-8.21, 5.88, 34.02], [-4.4, 6.98, 34.02], [-7.03, 9.36, 34.02], [-2.82, 8.42, 30.78], [-6.69, 7.26, 30.78], [-4.02, 4.93, 30.8], [-8.66, 7.92, 29.36], [-6.04, 5.3, 29.35], [-1.03, 7.88, 27.95], [-8.01, 5.95, 27.9], [-4.48, 6.72, 27.98], [-0.23, 5.83, 42.81], [-4.05, 4.73, 42.81], [-1.41, 2.35, 42.81], [0.17, 3.79, 41.41], [-3.45, 2.75, 41.4], [1.6, 5.36, 40.01], [0.77, 1.81, 40.01], [-1.86, 4.19, 40.01], [-3.85, 4.8, 36.83], [-1.46, 2.15, 36.83], [-0.38, 5.97, 36.83], [-3.45, 2.75, 35.43], [3.79, 4.82, 35.42], [-2.01, 4.33, 34.02], [1.8, 5.43, 34.02], [-0.83, 7.81, 34.02], [-1.25, 2.21, 30.83], [-0.49, 5.73, 30.83], [2.2, 3.4, 30.83], [-2.45, 6.35, 29.4], [0.16, 3.76, 29.41], [0.52, 1.71, 28.01], [-1.81, 4.36, 28.01], [1.7, 5.19, 28.01]], "largest_force_eV_per_A": 0.056}, "run_times": ["structure search with the learned potential PET-MAD and D3 (252 atoms): 575 s on 16 vCPUs (AMD EPYC).", "r²SCAN+rVV10 potentials and edges of a bulk crystal in our DFT code, 2 runs (8 to 18 atoms): 7 to 20 s each on 16 vCPUs (AMD EPYC, Intel Xeon).", "HSE06 band edges of a bulk crystal in our DFT code, 2 runs (8 to 18 atoms): 8 to 19 s each on 16 vCPUs (AMD EPYC).", "r²SCAN+rVV10 relaxation of a slab in our DFT code (252 atoms): 1,023 s on 60 vCPUs (AMD EPYC).", "r²SCAN+rVV10 single point of a slab in our DFT code (252 atoms): 354 s on 60 vCPUs (AMD EPYC).", "r²SCAN+rVV10 relaxation of a slab in our DFT code, 2 runs (72 to 180 atoms): 204 to 295 s each on 16 vCPUs (AMD EPYC).", "r²SCAN+rVV10 single point of a slab in our DFT code, 2 runs (72 to 180 atoms): 63 to 145 s each on 16 vCPUs (AMD EPYC)."]}